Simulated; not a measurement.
{"formula": "SrPt2S4", "space_group": "P2_1/m", "property": "surface energy and band edges", "of": {"face": "(1 0 0)", "terminations": ["half a plane of Sr, with 2 S at 0.42 Å beneath it as cut", "half a plane of Sr, with S at 0.58 Å beneath it as cut"]}, "method": {"name": "r²SCAN on a slab", "program": "dft"}, "notes": ["The cut leaves half of one plane on each side, and a face that ends in a whole plane can have very different values.", "The slab's two sides differ, so its energy and stress are their means, and any pair of numbers is in the order of the terminations.", "The slab is bare and stoichiometric. A learned potential (PET-OMat) chose its cut.", "The values leave out spin–orbit coupling.", "The remaining notes are on the crystal's structure and ground state.", "The gap in r²SCAN is typically 20 to 30% too narrow, by our tests."], "caution": "Some of these results are doubtful; see the notes after them.", "values": {"mean_surface_energy_J_per_m2": null, "ionisation_energy_eV": null, "electron_affinity_eV": null}, "structure": {"cell": {"a": 6.748, "b": 6.879, "c": 6.829, "beta": 107.94}, "sites": [["Sr", "2e", 0.294, 0.25, 0.5018], ["Pt", "2a", 0, 0, 0], ["Pt", "2e", 0.5105, 0.25, 0.0013], ["S", "2e", 0.0232, 0.25, 0.7789], ["S", "2e", 0.7966, 0.25, 0.4902], ["S", "4f", 0.3602, 0.0075, 0.1449]], "relaxed_in": "r²SCAN", "starting_structure": "a guess, made by putting other elements into a known structure and scaling its cell", "slab": {"atoms": 84, "thickness_A": 19.3, "surface_cell": {"a": 6.83, "b": 13.76, "gamma": 90.0}}}, "ground_state": {"method": "r²SCAN", "program": "dft", "energy_above_hull_meV_per_atom": 80, "magnetic_order": "none"}, "notes_on_the_results": {"notes": ["As cut, the slab has an electric field inside, from a polar cut or from charge that passes between its sides, and it wasn't relaxed. Another termination of this face needn't have one. Such a field tilts a slab's levels, and makes its energy depend on its thickness. So its figures are unreliable, and none is given as a value.", "The cut breaks 11.7 Sr–S (3.01 to 3.50 Å) and 4.3 Pt–S (2.33 Å) bonds per nm², besides 4.3 Pt–S (3.17 to 3.30 Å) contacts, for the two new faces together."], "on_the_method": {"known_error": "None applies, since it gives no value."}}, "run_times": {"this_property": ["The learned potential PET-OMat, first guess at the structure, which DFT may not use (14 atoms): 9 s on 4 vCPUs (AMD EPYC).", "The learned potential PET-OMat, screening and relaxations of candidate slabs, 3 runs (at most 128 atoms): from 2.3 min (1 face) to 13 min (14 faces) on 16 vCPUs (AMD EPYC), summing to 19 min.", "r²SCAN relaxation in a fixed cell, 9 runs (cell with vacuum): from 23 s (28 atoms, 9 k-points, 6 steps) to 4.7 min (84 atoms, 18 k-points, 7 steps) on 16 vCPUs (Intel Xeon), summing to 16 min.", "r²SCAN single point, 6 runs: from 13 s (14 atoms, 36 k-points) to 51 s (28 atoms, 9 k-points, cell with vacuum) on 4 vCPUs (Intel Xeon), summing to 3.0 min.", "r²SCAN single point, 16 runs: from 11 s (14 atoms, 150 k-points) to 3.8 min (84 atoms, 45 k-points, cell with vacuum) on 16 vCPUs (Intel Xeon), summing to 22 min.", "r²SCAN single point with band energies, 4 runs (cell with vacuum): from 45 s (42 atoms, 9 k-points, bands at 16 k-points) to 6.0 min (84 atoms, 45 k-points, bands at 17 k-points) on 16 vCPUs (Intel Xeon), summing to 11 min.", "r²SCAN single point with band energies, 2 runs (14 atoms, bands at 1 k-point): 12 s (3×3×3 k-mesh) and 18 s (48 k-points) on 4 vCPUs (Intel Xeon).", "HSE06 single point with band energies (14 atoms, 48 k-points, bands at 1 k-point): 27 s on 16 vCPUs (Intel Xeon).", "HSE06 single point, 4 runs (cell with vacuum): from 45 s (28 atoms, 4 k-points) to 8.3 min (56 atoms, 6 k-points) on 16 vCPUs (Intel Xeon), summing to 18 min.", "Together these used 23 vCPU-hours.", "These runs were for 5 cuts of its faces together."]}}